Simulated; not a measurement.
{"formula": "Sr3Pt8Ga", "space_group": "R3m", "property": "orbital make-up of the electronic states", "method": {"name": "r²SCAN, with Löwdin's projections of the states", "program": "our DFT code", "known_error": "In our tests on 61 crystals, our DFT code and VASP agreed within 0.05 eV on a centre and 1 point on a share nine times in ten, but another choice of orbitals often changes a share by 10 to 60% of itself, and typically moves a centre by 0.1 eV, or by 0.3 for an early metal's d and 0.7 for a metal's p."}, "notes": ["Our DFT code projects the states on free atoms' orbitals, made orthogonal by Löwdin's method, and our own script averages over energy, so counts and shares are approximate.", "A shell's centre is the mean energy of the middle 80% of its filled states, over all its element's atoms, and its marks are the means around their 10% and 90% points. Its count includes its share of the bonds, so a formally empty shell has one too.", "Energies are from the Fermi level, and states are counted down to −12 eV, or −17 for Ga 4s and Ga 4p. A shell may have gaps between its marks, so its centre is a mean and needn't be a level. Weight in a distant band can pull a mark far out, and the centre too.", "Densities of states are of both spins, and are converged to about 5%, except beside narrow peaks and in dips. Those at the Fermi level are averaged over about 0.1 eV, so beside a steep edge they take in its tail.", "The rest of the states lies in shells that aren't named, such as most elements' outer s, or in no orbital, as between the atoms. Most metals' empty p shells aren't projected on, so their neighbours' counts and shares take in part of that weight.", "The empty d shell of Sr is projected on for the shares, and not for the counts.", "The d shell of Sr is wide enough to take in part of the neighbours' states, so its weight at the Fermi level can be too high.", "These states are calculated without spin–orbit coupling, which would split Pt 5d."], "caution": "The crystal's structure or ground state is in some doubt; see the notes after the results.", "values": {"filled_shells": {"Pt 5d": {"electrons_per_atom": 9.1, "centre_eV": -3.15, "lower_mark_eV": -5.2, "upper_mark_eV": -1.3}, "Ga 4s": {"electrons_per_atom": 1.6, "centre_eV": -5.54, "lower_mark_eV": -8.3, "upper_mark_eV": -1.0}, "Ga 4p": {"electrons_per_atom": 1.9, "centre_eV": -3.69, "lower_mark_eV": -6.2, "upper_mark_eV": -0.9}}, "states_at_the_fermi_level_per_eV_per_atom": 0.36, "mean_states_per_eV_per_atom_in_ranges_from_the_fermi_level": {"−1.5 to 0 eV": 0.65, "−0.3 to 0 eV": 0.34, "0 to 0.3 eV": 0.48, "0 to 1.5 eV": 0.4}, "shares_at_the_fermi_level_percent": {"Pt 5d": 67, "Sr 4d": 10, "Ga 4p": 7, "the rest": 16}, "states_at_the_fermi_level_per_eV_per_atom_of_its_element": {"Sr 4d": 0.14, "Pt 5d": 0.36, "Ga 4s": 0.016, "Ga 4p": 0.29}}, "structure": {"cell": {"a": 5.503, "c": 26.682}, "sites": [["Sr", "3a", 0, 0, 0], ["Sr", "3a", 0, 0, 0.1298], ["Sr", "3a", 0, 0, 0.5154], ["Pt", "3a", 0, 0, 0.3152], ["Pt", "3a", 0, 0, 0.8169], ["Pt", "9b", 0.1664, 0.8336, 0.3995], ["Pt", "9b", 0.1664, 0.8336, 0.9006], ["Ga", "3a", 0, 0, 0.6533]], "relaxed_in": "r²SCAN", "starting_structure": "a guess, made by putting other elements into a known structure and scaling its cell"}, "ground_state": {"method": "r²SCAN", "program": "our DFT code", "energy_above_hull_meV_per_atom": 70, "magnetic_order": "none"}, "notes_on_the_results": {"notes": ["Within 1.5 eV of the Fermi level the density of states, per eV and atom and averaged over about 0.1 eV, is highest (1.20) at −1.25 eV. Within 1.5 eV of the Fermi level it is lowest (0.17) at the upper end of that range.", "The remaining notes are on the crystal's structure and ground state.", "The crystal's relaxation moved far from the starting structure."]}, "run_times": {"this_property": ["Our DFT code, r²SCAN single point with density of states, 2 runs (12 atoms, 8×8×8 k-mesh, 14×14×14 k-mesh for the density of states): 65 s to 2.1 min each on 16 vCPUs.", "Of these, the runs added for the analysis of the shells (methods run: r²SCAN) used 34 vCPU-minutes.", "Of these, the runs added for the analysis of the Fermi level (methods run: r²SCAN) used 17 vCPU-minutes.", "A calculation may also rest on runs that weren't added for it."]}}